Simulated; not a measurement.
{"formula": "NaSr3TaS6", "space_group": "R-3c", "property": "effective masses", "method": {"name": "r²SCAN without spin–orbit coupling or phonons, as the bare bands' conductivity masses, averaged over each edge's carriers at 300 K", "program": "The DFT code and BoltzTraP2 26.3.1", "known_error": "In our tests against HSE06 with spin–orbit coupling, r²SCAN's mean masses were 8% off for the electrons of 12 semiconductors and 13% off for the holes of nine, which were mostly too light."}, "notes": ["A carrier's mass is the harmonic mean over directions.", "The distance to the next band is the least at one k-point, among the states within 0.1 eV of the edge.", "Spin–orbit coupling on its heavy atoms can change the masses markedly.", "Coordinates of k are in the reciprocal axes of the conventional cell.", "The remaining notes are on the crystal's structure and ground state.", "The gap in r²SCAN is typically 20 to 30% too narrow, by our tests.", "With spin–orbit coupling a gap in r²SCAN is usually too narrow, so it needn't be nearer the real one than the gap without."], "caution": "Some of these results are doubtful; see the notes after them.", "structure": {"cell": {"a": 11.465, "c": 13.835}, "sites": [["Na", "6a", 0, 0, 0.25], ["Sr", "18e", 0.3735, 0, 0.25], ["Ta", "6b", 0, 0, 0], ["S", "36f", 0.0292, 0.1878, 0.3967]], "relaxed_in": "r²SCAN", "starting_structure": "a guess, made by putting other elements into another crystal's structure, and relaxing or resizing it with learned potentials"}, "values": {"electron_mass_mₑ": 0.88, "electron_masses_by_direction_mₑ": {"in the ab plane": 0.93, "along c": 0.79}, "electron_density_of_states_mass_mₑ": 1.4, "effective_density_of_conduction_states_at_300_K_per_cm3": 4.3e+19, "conduction_bottom_at": "Γ", "distance_to_the_next_conduction_band_eV": 0.0, "hole_mass_mₑ": 2.8, "hole_masses_by_direction_mₑ": {"in the ab plane": 3.0, "along c": 2.5}, "hole_density_of_states_mass_mₑ": 7.1, "effective_density_of_valence_states_at_300_K_per_cm3": 4.7e+20, "valence_top_at": "zone-boundary point k = (0.5, 0.5, 0)", "distance_to_the_next_valence_band_eV": 0.0}, "ground_state": {"method": "r²SCAN", "program": "dft", "energy_above_hull_meV_per_atom": 6, "magnetic_order": "none"}, "notes_on_the_results": {"notes": ["Two bands meet at the conduction bottom, to within 5 meV.", "HSE06 puts the valence top at Γ, so the holes' masses may differ from these.", "With spin–orbit coupling the valence top is at Γ, so the holes' masses may differ from these."]}, "run_times": {"this_property": ["r²SCAN single point with band energies, 6 runs (22 atoms, 3×3×3 k-mesh): from 4 s (bands at 16 k-points) to 23 s (bands at 320 k-points) on 16 vCPUs (AMD EPYC), summing to 85 s.", "BoltzTraP2, band interpolation and Boltzmann transport (22 atoms, 9 bands, 424 irreducible k-points): 6 s on 4 vCPUs (AMD EPYC).", "Together these used 23 vCPU-minutes."]}}